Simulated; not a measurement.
{"material": "P4₁2₁2 SiO₂(101) on R-3c Cr₂O₃(0001)", "family": "junctions of semiconductors and insulators", "design": {"substrate": "Cr2O3", "film": "SiO2 P4_12_12", "fit": 1}, "method": "One abrupt interface between two stoichiometric slabs in vacuum, at 0 K, with the film strained to the substrate. Indices are on the axes of each space group's standard setting. Each crystal was relaxed beforehand in r²SCAN+rVV10 in VASP. The learned potential PET-MAD ranked its faces and endings, and with D3 chose the arrangement, and but for magnetic metals and some other magnets set the film's thinning and inner displacements and each slab's far face, which DFT holds as they are. r²SCAN+rVV10 in our DFT code (PAW, 480 eV, dipole correction) relaxed up to 6 Å on each side of the interface, and the same atoms of each slab alone, for up to three pairs of endings. The values are those of the pair with the highest work of separation less the cost of its two cuts, which is the potential's less what the bare slabs gain in DFT. Band edges are those of the unstrained bulk crystals in HSE06, plus any spin–orbit shift from r²SCAN in VASP, lined up by the atoms' potentials in each slab's middle, and followed to the interface along any field there.", "check_against_measurements": {"summary": "The valence offsets were compared with published measurements on 103 pairs, whatever face was measured, and the conduction offsets on 40, many of them derived from measured gaps. They were 0.91 and 0.93 eV off (root mean square). Half of the valence offsets were within 0.38 eV, but 19 missed by over 1 eV, and the worst by 3.9 eV. Sorted afterwards, those with a face that is said to be made neutral by a partly filled plane, or with a warning of a field, did no better than predicting no change, and those with a gap of over 6 eV were about 1.2 eV off. The work and the dipole are unchecked. About a fifth of the library was added after this comparison: most of its magnets, ordered alloys and semimetals, every crystal of over 24 atoms, and those with Pr, Nd or a noble gas.", "properties": {"valence offset": {"bar": "missed, with a mean error in a change of 0.92 eV, against a bar of 0.35 and 1.76 for predicting no change", "least_change_taken_as_resolved": "0.95 eV"}, "conduction offset": {"bar": "missed, with a mean error in a change of 0.70 eV, against a bar of 0.35 and 1.42 for predicting no change", "least_change_taken_as_resolved": "0.95 eV"}}}, "known_limit": "Our DFT code often warns that a k-mesh, which is shifted off Γ, lacks the crystal's symmetry. For 107 bulk crystals with that warning, the HSE06 gaps were within 0.1 eV of VASP's. Its effect on the slabs is untested.", "warnings": ["HSE06 can miss a magnet's gap by over 1 eV. It makes those of iron(III)'s and chromium(III)'s oxides too wide, and those of manganese(II)'s compounds too narrow.", "Nothing tests how far the two crystals would react in time, or whether this interface could be grown. Other faces, endings or oxygen contents can give very different values."], "caution": "Some of these results are doubtful; see the notes after them.", "substrate": {"formula": "Cr2O3", "space_group": "R-3c", "lattice_lengths_A": [4.943, 4.943, 13.626], "face": "(0001)", "cells_in_the_ending": 1, "outer_planes_before_relaxing": "Cr, O₃ at 0.9 Å, Cr at 1.9 Å, Cr at 2.3 Å", "on_the_relaxed_bare_face": "each element's outermost atom lies at a depth of 0.0 Å for Cr and 0.4 Å for O", "space_group_note": "The group is that without the spins. The cell was relaxed in a magnetic order of lower symmetry.", "hse06_gap_eV": 4.54, "r2scan_rvv10_gap_without_spin_orbit_coupling_eV": 2.59, "spin_orbit_coupling_included": false, "bare_ionisation_energy_eV": 6.23, "bare_electron_affinity_eV": 1.69}, "film": {"formula": "SiO2", "space_group": "P4_12_12", "lattice_lengths_A": [4.954, 4.954, 6.855], "face": "(101)", "cells_in_the_ending": 1, "outer_planes_before_relaxing": "O, SiO at 1.5 Å, SiO₂ at 2.0 Å, SiO₂ at 2.5 Å", "on_the_relaxed_bare_face": "each element's outermost atom lies at a depth of 0.0 Å for O and 1.1 Å for Si", "note": "The lattice lengths are the unstrained crystal's, and the bare levels the strained film's.", "hse06_gap_eV": 7.56, "r2scan_rvv10_gap_without_spin_orbit_coupling_eV": 6.27, "spin_orbit_coupling_included": false, "bare_ionisation_energy_eV": 11.65, "bare_electron_affinity_eV": 4.09}, "fit": "1 cell of SiO₂(101) on 2 of Cr₂O₃(0001), with [010] along [1-210], in 42.3 Å² and 140 atoms; the film is strained by +1.2% and −0.2% in the plane and +0.1% along its normal", "values": {"valence_offset_eV": -2.1, "conduction_offset_eV": 0.91, "work_of_separation_J_per_m2": 1.81, "shortest_distance_across_A": 1.61, "interface_dipole_eV": 3.31, "alignment": "straddling (type I), with the lower conduction edge in Cr₂O₃ and the higher valence edge in Cr₂O₃"}, "standard_errors": {}, "definitions": {"valence_offset_eV": "The film's valence edge less the substrate's.", "conduction_offset_eV": "The film's conduction edge less the substrate's.", "work_of_separation_J_per_m2": "The energy to part the interface into two relaxed slabs, with the film still strained.", "shortest_distance_across_A": "The shortest distance between an atom of the substrate and one of the film.", "interface_dipole_eV": "How far joining raises the film's levels against the substrate's, from where a common vacuum level puts them."}, "search": ["the learned potential PET-MAD, with D3's dispersion, relaxed 32 placings, and has a work of separation of 2.19 J/m² for this one", "Cr₂O₃ ends, before relaxing and in one cell of its face, in Cr, O₃ at 0.9 Å, Cr at 1.9 Å, Cr at 2.3 Å", "SiO₂ ends, before relaxing and in one cell of its face, in O, SiO at 1.5 Å, SiO₂ at 2.0 Å, SiO₂ at 2.5 Å", "SiO₂ is chiral, and the search may have laid it in either hand", "the potential has no spin, and was given Ga in place of Cr"], "other_endings": [], "bonding": "shortest distance across 1.61 Å (Si–O, the film's atom first); contacts within 1.17 times their covalent radii and 0.7 Å of both atoms' shortest: Si–O 2.4 per nm² at 1.61 Å, O–Cr 4.7 per nm² at 1.87–2.24 Å", "magnetism": ["bulk Cr₂O₃ is antiferromagnetic, with 2.8 µB on Cr, which came lowest from 10 collinear starts in VASP's r²SCAN before it was relaxed, by 23 meV for each magnetic atom; longer and non-collinear orders weren't tried, and the real crystal's may differ", "in our DFT code's spheres, which differ from VASP's, its magnetic atoms nearest the interface have 2.2 µB on Cr, against 2.1 µB on Cr at the bare face; inside the slab they have 2.3 to 2.4 µB on Cr", "Cr₂O₃'s cells are counted as magnetic ones, and its slab's moments needn't cancel", "with spins started as in the bulk, the joined cell has 0.0 µB, and its parts 0.0"], "moments_of_the_structures_atoms_bohr_magnetons": [2.08, -0.05, -0.05, -0.05, -2.23, 2.36, 0.0, 0.0, 0.0, -2.3, 2.3, 0.0, 0.0, 0.0, -2.33, 2.36, 0.0, 0.0, 0.0, -2.34, 2.34, 0.0, 0.0, -0.0, -2.34, 2.34, 0.0, -0.0, -0.0, -2.33, 2.34, -0.0, 0.0, -0.0, -2.35, 2.2, 0.02, 0.02, -0.01, -2.18, 2.08, -0.05, -0.05, -0.05, -2.23, 2.36, 0.0, 0.0, 0.0, -2.3, 2.3, 0.0, 0.0, 0.0, -2.33, 2.36, 0.0, 0.0, 0.0, -2.34, 2.34, 0.0, 0.0, 0.0, -2.34, 2.34, 0.0, -0.0, 0.01, -2.32, 2.32, 0.01, 0.01, 0.0, -2.27, 2.22, 0.02, 0.01, -0.04, -2.18, 0.0, -0.0, 0.0, -0.0, 0.0, 0.0, -0.0, 0.0, -0.0, 0.0, -0.0, 0.0, 0.0, -0.0, 0.0, -0.0, 0.0, -0.0, 0.0, 0.0, 0.0, -0.0, -0.0, -0.0, 0.0, 0.0, -0.0, -0.0, -0.0, -0.0, 0.0, 0.0, 0.0, 0.0, 0.0, -0.0, -0.0, -0.0, -0.0, -0.0, -0.0, -0.0, -0.0, -0.0, 0.0, -0.0, -0.0, -0.0, -0.0, -0.0, -0.0, 0.0, -0.0, -0.0, -0.0, -0.0, -0.0, -0.02, -0.0, -0.02], "structure": {"cell_A": [[4.943, 0.0, 0.0], [0.0, 8.562, 0.0], [0.0, 0.0, 51.2]], "symbols": "Cr O O O Cr Cr O O O Cr Cr O O O Cr Cr O O O Cr Cr O O O Cr Cr O O O Cr Cr O O O Cr Cr O O O Cr Cr O O O Cr Cr O O O Cr Cr O O O Cr Cr O O O Cr Cr O O O Cr Cr O O O Cr Cr O O O Cr Cr O O O Cr O Si O O Si O O Si O O Si O O Si O O Si O O Si O O Si O O Si O O Si O O Si O O Si O O Si O O Si O O Si O O Si O O Si O O Si O O Si O O Si O", "substrate_atoms": 80, "positions_from_the_learned_potential_A": [[4.94, 2.85, 6.81], [1.76, 2.92, 6.97], [4.12, 1.3, 6.97], [4.01, 4.35, 6.97], [2.47, 1.43, 7.88], [2.47, 4.28, 8.22], [3.23, 2.75, 9.22], [3.24, 0.11, 9.22], [0.94, 1.42, 9.23], [4.94, 2.85, 10.08], [2.47, 1.43, 10.65], [4.18, 1.54, 11.49], [4.18, 4.17, 11.49], [1.52, 2.85, 11.49], [2.47, 4.28, 12.44], [4.94, 2.85, 12.82], [0.76, 1.32, 13.77], [3.23, 2.96, 13.77], [0.95, 4.28, 13.77], [2.47, 1.43, 14.71], [2.47, 4.28, 15.09], [1.71, 0.11, 16.04], [1.71, 2.74, 16.04], [3.99, 1.43, 16.04], [4.94, 2.85, 16.98], [2.47, 1.43, 17.36], [0.76, 4.17, 18.31], [0.76, 1.54, 18.31], [3.42, 2.85, 18.31], [2.47, 4.28, 19.1], [4.93, 2.82, 19.77], [1.74, 2.95, 20.55], [4.1, 1.31, 20.56], [4.02, 4.31, 20.66], [2.4, 1.38, 21.55], [2.44, 4.16, 21.91], [3.22, 2.91, 23.01], [3.15, 0.11, 22.76], [0.84, 1.43, 22.69], [0.05, 2.89, 23.38], [2.47, 7.14, 6.81], [4.23, 7.2, 6.97], [1.64, 5.58, 6.97], [1.54, 0.07, 6.97], [4.94, 5.71, 7.88], [4.94, 0.0, 8.22], [0.76, 7.03, 9.22], [0.77, 4.39, 9.22], [3.42, 5.7, 9.23], [2.47, 7.13, 10.08], [4.94, 5.71, 10.65], [1.71, 5.82, 11.49], [1.71, 8.45, 11.49], [3.99, 7.13, 11.49], [4.94, 8.56, 12.44], [2.47, 7.13, 12.82], [3.23, 5.6, 13.77], [0.76, 7.24, 13.77], [3.42, 8.56, 13.77], [4.94, 5.71, 14.71], [4.94, 8.56, 15.09], [4.18, 4.39, 16.04], [4.18, 7.02, 16.04], [1.52, 5.71, 16.04], [2.47, 7.13, 16.98], [4.94, 5.71, 17.36], [3.23, 8.45, 18.31], [3.23, 5.82, 18.31], [0.95, 7.13, 18.31], [0.0, 8.56, 19.14], [2.47, 7.17, 19.74], [4.17, 7.2, 20.53], [1.82, 5.56, 20.59], [1.46, 0.01, 20.52], [0.13, 5.72, 21.41], [4.81, 8.55, 21.93], [0.6, 7.02, 22.65], [0.82, 4.44, 22.8], [2.96, 6.04, 24.2], [2.05, 7.51, 23.64], [3.04, 3.6, 44.39], [3.41, 2.83, 43.12], [3.2, 1.15, 43.12], [0.03, 2.92, 42.59], [0.37, 6.79, 42.21], [3.8, 7.2, 42.3], [1.37, 7.99, 42.32], [2.89, 0.02, 42.08], [2.54, 3.31, 41.76], [0.85, 5.36, 41.9], [1.0, 3.69, 41.62], [3.03, 0.44, 40.54], [0.55, 3.51, 40.09], [3.23, 8.53, 39.0], [2.89, 6.94, 38.99], [4.76, 0.22, 38.58], [0.22, 3.93, 38.58], [3.63, 4.44, 38.48], [1.16, 5.16, 38.11], [2.69, 5.67, 38.01], [2.29, 0.82, 38.01], [0.42, 2.65, 37.63], [0.76, 1.07, 37.58], [3.02, 6.12, 36.5], [0.55, 0.54, 36.07], [3.23, 5.59, 34.99], [2.89, 4.01, 34.95], [4.76, 5.84, 34.56], [0.22, 1.0, 34.56], [3.63, 1.51, 34.46], [1.16, 2.22, 34.09], [2.69, 2.73, 33.99], [2.29, 6.44, 33.99], [0.42, 8.27, 33.61], [0.76, 6.69, 33.56], [3.02, 3.18, 32.48], [0.55, 6.17, 32.06], [3.23, 2.66, 30.97], [2.89, 1.08, 30.93], [4.76, 2.91, 30.55], [0.22, 6.62, 30.54], [3.63, 7.13, 30.45], [1.16, 7.84, 30.07], [2.69, 8.35, 29.97], [2.29, 3.51, 29.97], [0.42, 5.34, 29.59], [0.76, 3.76, 29.51], [3.07, 0.25, 28.51], [0.58, 3.4, 27.93], [3.68, 0.09, 27.05], [3.49, 7.12, 26.57], [0.26, 0.65, 27.1], [0.88, 3.94, 26.43], [4.76, 4.95, 25.8], [2.3, 4.68, 26.42], [3.35, 5.73, 25.72], [2.8, 1.15, 26.18], [0.77, 2.6, 25.37], [1.22, 1.01, 25.83], [0.99, 8.38, 24.85]], "relaxed_positions_A": [[4.94, 2.85, 6.81], [1.76, 2.92, 6.97], [4.12, 1.3, 6.97], [4.01, 4.35, 6.97], [2.47, 1.43, 7.88], [2.47, 4.28, 8.22], [3.23, 2.75, 9.22], [3.24, 0.11, 9.22], [0.94, 1.42, 9.23], [4.94, 2.85, 10.08], [2.47, 1.43, 10.65], [4.18, 1.54, 11.49], [4.18, 4.17, 11.49], [1.52, 2.85, 11.49], [2.47, 4.28, 12.44], [4.94, 2.85, 12.82], [0.76, 1.32, 13.77], [3.23, 2.96, 13.77], [0.95, 4.28, 13.77], [2.47, 1.43, 14.71], [2.47, 4.28, 15.09], [1.71, 0.11, 16.04], [1.71, 2.74, 16.04], [3.99, 1.43, 16.04], [4.94, 2.85, 16.98], [2.47, 1.43, 17.36], [0.76, 4.17, 18.31], [0.76, 1.54, 18.31], [3.42, 2.85, 18.31], [2.48, 4.28, 19.25], [4.92, 2.86, 19.64], [1.72, 2.98, 20.57], [4.11, 1.33, 20.53], [3.97, 4.28, 20.61], [2.43, 1.43, 21.63], [2.39, 4.22, 21.89], [3.19, 2.81, 22.86], [3.19, 0.05, 22.79], [0.8, 1.47, 22.69], [-0.04, 2.85, 23.49], [2.47, 7.14, 6.81], [4.23, 7.2, 6.97], [1.64, 5.58, 6.97], [1.54, 0.07, 6.97], [4.94, 5.71, 7.88], [4.94, 0.0, 8.22], [0.76, 7.03, 9.22], [0.77, 4.39, 9.22], [3.42, 5.7, 9.23], [2.47, 7.13, 10.08], [4.94, 5.71, 10.65], [1.71, 5.82, 11.49], [1.71, 8.45, 11.49], [3.99, 7.13, 11.49], [4.94, 8.56, 12.44], [2.47, 7.13, 12.82], [3.23, 5.6, 13.77], [0.76, 7.24, 13.77], [3.42, 8.56, 13.77], [4.94, 5.71, 14.71], [4.94, 8.56, 15.09], [4.18, 4.39, 16.04], [4.18, 7.02, 16.04], [1.52, 5.71, 16.04], [2.47, 7.13, 16.98], [4.94, 5.71, 17.36], [3.23, 8.45, 18.31], [3.23, 5.82, 18.31], [0.95, 7.13, 18.31], [-0.01, 8.57, 19.26], [2.46, 7.15, 19.62], [4.17, 7.19, 20.55], [1.72, 5.6, 20.6], [1.5, 0.02, 20.56], [0.07, 5.7, 21.52], [4.86, 8.57, 21.82], [0.62, 7.02, 22.72], [0.73, 4.36, 22.81], [3.05, 5.82, 24.08], [2.07, 7.48, 23.69], [3.11, 3.57, 44.42], [3.48, 2.79, 43.15], [3.27, 1.11, 43.15], [0.1, 2.88, 42.62], [0.44, 6.76, 42.24], [3.88, 7.16, 42.33], [1.44, 7.96, 42.35], [2.96, -0.02, 42.11], [2.61, 3.27, 41.79], [0.92, 5.32, 41.93], [1.07, 3.65, 41.65], [3.1, 0.4, 40.57], [0.62, 3.47, 40.11], [3.3, 8.49, 39.03], [2.96, 6.91, 39.02], [4.83, 0.18, 38.61], [0.29, 3.9, 38.61], [3.71, 4.41, 38.51], [1.24, 5.12, 38.14], [2.76, 5.63, 38.04], [2.36, 0.78, 38.04], [0.49, 2.61, 37.65], [0.83, 1.03, 37.61], [3.09, 6.08, 36.53], [0.62, 0.5, 36.1], [3.3, 5.56, 35.02], [2.96, 3.98, 34.98], [4.83, 5.81, 34.59], [0.29, 0.96, 34.59], [3.71, 1.47, 34.49], [1.24, 2.18, 34.12], [2.76, 2.69, 34.02], [2.36, 6.41, 34.02], [0.49, 8.24, 33.63], [0.83, 6.66, 33.59], [3.09, 3.15, 32.51], [0.62, 6.13, 32.08], [3.3, 2.62, 31.0], [2.96, 1.04, 30.96], [4.83, 2.87, 30.57], [0.29, 6.58, 30.57], [3.71, 7.09, 30.47], [1.24, 7.81, 30.1], [2.76, 8.32, 30.0], [2.36, 3.47, 30.0], [0.48, 5.31, 29.62], [0.83, 3.73, 29.55], [3.13, 0.13, 28.51], [0.65, 3.38, 27.97], [3.76, -0.0, 27.04], [3.54, 7.07, 26.44], [0.34, 0.54, 27.14], [0.98, 3.91, 26.48], [4.85, 4.88, 25.8], [2.39, 4.67, 26.45], [3.43, 5.64, 25.64], [2.88, 1.06, 26.18], [0.92, 2.57, 25.5], [1.28, 0.98, 25.88], [0.93, 8.49, 24.78]], "largest_force_eV_per_A": 0.062}, "notes_on_the_results": {"warnings": ["The slab of SiO₂ carries a field, by which its levels are put 0.27 eV higher at the interface than in its middle. The values are less sure for that.", "Alone, the slab of SiO₂ has states deep in its gap, as a face that isn't fully reconstructed does. Its bare levels, the dipole and the work may therefore be far from a real surface's, and so may the line-up where the crystals hardly bond.", "The joined cell has rearranged, moving an atom of O in Cr₂O₃ by 1.3 Å and an atom of O in SiO₂ by 1.5 Å, and another search could end elsewhere.", "The crystals have begun to react or mix, and the values include that. These atoms have lost at least half of their shortest bonds to their own crystal, and are bonded to the other: 1 O of Cr₂O₃ (from Cr to Si).", "Alone, the slab of SiO₂ has rearranged, moving an atom of O by 1.2 Å, much as in the joined cell. Its bare levels are that slab's, and the work is measured against it."]}, "run_times": ["structure search with the learned potential PET-MAD and D3 (140 atoms): 427 s on 16 vCPUs (AMD EPYC).", "r²SCAN+rVV10 potentials and edges of a bulk crystal in our DFT code, 2 runs (10 to 12 atoms): 4 to 21 s each on 16 vCPUs (AMD EPYC).", "HSE06 band edges of a bulk crystal in our DFT code, 2 runs (10 to 12 atoms): 8 to 43 s each on 16 vCPUs (AMD EPYC, Intel Xeon).", "r²SCAN+rVV10 relaxation of a slab in our DFT code, 3 runs (60 to 140 atoms): 68 to 1,844 s each on 16 vCPUs (AMD EPYC).", "r²SCAN+rVV10 single point of a slab in our DFT code, 3 runs (60 to 140 atoms): 35 to 283 s each on 16 vCPUs (AMD EPYC, Intel Xeon)."]}